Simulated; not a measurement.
{"series": "Adsorption of GaMe3 on hydroxylated Al₂O₃, beyond DFT", "what_changes": "its form and face", "about": "These values are gathered from the members' own records, and the series may have further members that aren't given here. A pair of members is compared in the methods that have both. The methods disagree on it if two put it in opposite orders, each by more than any stated margin, and it's otherwise too close to tell if one is within that margin. Signs are counted likewise. A percentage is null where the mean size is within the margin. Agreement between methods doesn't show that they're right.", "quantities": [{"quantity": "adsorption energy, in eV", "methods_and_checks": ["Plane-wave PAW DFT, with one adsorbate in a periodic slab's cell. A learned potential proposed the poses, r²SCAN+rVV10 relaxed the best, and the other functionals took its lowest structure, which they relaxed again on metals and left as it was elsewhere, so another form may be lower in them. Each value is for the lowest structure found in which the adsorbate stays whole, counted from the clean slab and the free adsorbate, and is negative for binding. A member that reacted in every start, or in effect in its lowest structure, is missing. Reactions weren't searched for and no barrier was calculated, so a member with no remark on a lower product may be only metastable too. Members can also differ in their cell, as each one's coverage shows, and unlike surfaces in their slab's thickness and in how fully they're ended. The methods beyond DFT are single points on r²SCAN+rVV10's structures. The RPA takes the whole slab and PBEsol's orbitals, and rSE adds renormalised single excitations. A CCSD(T)-corrected value is RPA+rSE's on the slab, or failing that r²SCAN+rVV10's, plus CCSD(T)'s difference from it on a capped cluster."], "members": [{"member": "hydroxylated α-Al₂O₃(0001), with 15.3 bridging OH per nm²", "note": "0.7 per nm²; Ga bonded to the surface's O at 2.12 Å; in r²SCAN+rVV10 its class is unchecked against measurements; in RPA+rSE its class is unchecked against measurements", "RPA+rSE": -1.12, "RPA": -0.89, "r²SCAN+rVV10": -1.2, "rev-vdW-DF2": -0.99, "RPBE-D3": -1.0, "HSE06-D3": -1.24, "ωB97M-V": -1.2}, {"member": "amorphous Al₂O₃ with 7.2 OH per nm²", "note": "0.9 per nm²; Ga bonded to the surface's O at 2.06 Å, with 1 O–H bond of the slab opened; counted from a metastable form of the clean slab; in r²SCAN+rVV10 its class is unchecked against measurements; in RPA+rSE its class is unchecked against measurements", "RPA+rSE": -1.29, "RPA": -1.1, "r²SCAN+rVV10": -1.35, "rev-vdW-DF2": -1.08, "RPBE-D3": -1.06, "HSE06-D3": -1.38, "ωB97M-V": -1.34}], "agreement": {"margin": 0.05, "all methods": {"on_each_member's_sign": {"agree": 2, "disagree": 0}, "on_each_pair's_order": {"agree": 1, "disagree": 0}}, "RPA against RPA+rSE": {"on_each_member's_sign": {"agree": 2, "disagree": 0}, "on_each_pair's_order": {"agree": 1, "disagree": 0}, "mean_difference": 0.21, "mean_absolute_difference_as_percent_of_the_mean_size": 17.4, "mean_absolute_difference_in_changes_between_members_as_percent_of_their_mean_size": 23.5}, "r²SCAN+rVV10 against RPA+rSE": {"on_each_member's_sign": {"agree": 2, "disagree": 0}, "on_each_pair's_order": {"agree": 1, "disagree": 0}, "mean_difference": -0.07, "mean_absolute_difference_as_percent_of_the_mean_size": 5.8, "mean_absolute_difference_in_changes_between_members_as_percent_of_their_mean_size": 11.8}, "rev-vdW-DF2 against RPA+rSE": {"on_each_member's_sign": {"agree": 2, "disagree": 0}, "on_each_pair's_order": {"agree": 1, "disagree": 0}, "mean_difference": 0.17, "mean_absolute_difference_as_percent_of_the_mean_size": 14.1, "mean_absolute_difference_in_changes_between_members_as_percent_of_their_mean_size": 47.1}, "RPBE-D3 against RPA+rSE": {"on_each_member's_sign": {"agree": 2, "disagree": 0}, "on_each_pair's_order": {"agree": 1, "disagree": 0}, "mean_difference": 0.175, "mean_absolute_difference_as_percent_of_the_mean_size": 14.5, "mean_absolute_difference_in_changes_between_members_as_percent_of_their_mean_size": 64.7}, "HSE06-D3 against RPA+rSE": {"on_each_member's_sign": {"agree": 2, "disagree": 0}, "on_each_pair's_order": {"agree": 1, "disagree": 0}, "mean_difference": -0.105, "mean_absolute_difference_as_percent_of_the_mean_size": 8.7, "mean_absolute_difference_in_changes_between_members_as_percent_of_their_mean_size": 17.6}, "ωB97M-V against RPA+rSE": {"on_each_member's_sign": {"agree": 2, "disagree": 0}, "on_each_pair's_order": {"agree": 1, "disagree": 0}, "mean_difference": -0.065, "mean_absolute_difference_as_percent_of_the_mean_size": 5.4, "mean_absolute_difference_in_changes_between_members_as_percent_of_their_mean_size": 17.6}}}]}